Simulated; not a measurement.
{"formula": "Cu3Ga4Se8", "space_group": "P-4", "property": "orbital make-up of the electronic states", "method": {"name": "r²SCAN, with Löwdin's projections of the states", "program": "our DFT code", "known_error": "In our tests on 61 crystals, our DFT code and VASP agreed within 0.05 eV on a centre and 1 point on a share nine times in ten, but another choice of orbitals often changes a share by 10 to 60% of itself, and typically moves a centre by 0.1 eV, or by 0.3 for an early metal's d and 0.7 for a metal's p."}, "notes": ["Our DFT code projects the states on free atoms' orbitals, made orthogonal by Löwdin's method, and our own script averages over energy, so counts and shares are approximate.", "A shell's centre is the mean energy of the middle 80% of its filled states, over all its element's atoms, and its marks are the means around their 10% and 90% points. Its count includes its share of the bonds, so a formally empty shell has one too.", "Energies are from the Fermi level, and states are counted down to −12 eV, or −17 for Ga 4s, Ga 4p and Se 4p. A shell may have gaps between its marks, so its centre is a mean and needn't be a level. Weight in a distant band can pull a mark far out, and the centre too.", "Densities of states are of both spins, and are converged to about 5%, except beside narrow peaks and in dips. Those at the Fermi level are averaged over about 0.1 eV, so beside a steep edge they take in its tail.", "The rest of the states lies in shells that aren't named, such as most elements' outer s, or in no orbital, as between the atoms. Most metals' empty p shells aren't projected on, so their neighbours' counts and shares take in part of that weight.", "These states are calculated without spin–orbit coupling, which would split Se 4p."], "values": {"filled_shells": {"Cu 3d": {"electrons_per_atom": 9.7, "centre_eV": -1.81, "lower_mark_eV": -3.4, "upper_mark_eV": -0.6}, "Ga 4s": {"electrons_per_atom": 1.1, "centre_eV": -7.35, "lower_mark_eV": -13.7, "upper_mark_eV": -3.7}, "Ga 4p": {"electrons_per_atom": 1.7, "centre_eV": null, "lower_mark_eV": null, "upper_mark_eV": -1.5}, "Se 4p": {"electrons_per_atom": 4.5, "centre_eV": -3.08, "lower_mark_eV": -5.9, "upper_mark_eV": -0.6}}, "states_at_the_fermi_level_per_eV_per_atom": 0.46, "mean_states_per_eV_per_atom_in_ranges_from_the_fermi_level": {"−1.5 to 0 eV": 0.9, "−0.3 to 0 eV": 0.82, "0 to 0.3 eV": 0.22, "0 to 1.5 eV": 0.045}, "shares_at_the_fermi_level_percent": {"Se 4p": 59, "Cu 3d": 36, "Ga 4p": 2, "the rest": 3}, "states_at_the_fermi_level_per_eV_per_atom_of_its_element": {"Cu 3d": 0.83, "Ga 4s": 0.006, "Ga 4p": 0.033, "Se 4p": 0.51}}, "structure": {"cell": {"a": 5.569, "c": 10.948}, "sites": [["Cu", "1a", 0, 0, 0], ["Cu", "2g", 0, 0.5, 0.2577], ["Ga", "1b", 0, 0, 0.5], ["Ga", "1c", 0.5, 0.5, 0], ["Ga", "2g", 0, 0.5, 0.7407], ["Se", "4h", 0.2446, 0.2499, 0.1272], ["Se", "4h", 0.2592, 0.7382, 0.382]], "relaxed_in": "r²SCAN", "starting_structure": "a guess, made by putting other elements into another crystal's structure, and relaxing or resizing it with learned potentials"}, "ground_state": {"method": "r²SCAN", "program": "our DFT code", "energy_above_hull_meV_per_atom": 8, "magnetic_order": "none"}, "notes_on_the_results": {"notes": ["Part of Ga 4p lies far down, among the s bands, which pull its lower mark down to −13.4 eV, and can pull its centre too, which comes out at −5.85 eV, so neither is given as a value.", "Within 1.5 eV of the Fermi level the density of states, per eV and atom and averaged over about 0.1 eV, is highest (1.21) at −1.25 eV. It stays above half of that from −2.12 to −0.08 eV, which reaches beyond those 1.5 eV. Within 1.5 eV of the Fermi level it is lowest (0.000) at +0.95 eV."]}, "run_times": {"this_property": ["Our DFT code, r²SCAN single point with density of states (15 atoms, 196 k-points, 864-point k-mesh for the density of states): 91 s on 16 vCPUs (AMD EPYC)."]}}